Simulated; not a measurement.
{"series": "Clusters of 4 atoms on monolayer h-BN", "what_changes": "the metal", "about": "These values are gathered from the members' own records, and the series may have further members that aren't given here. A pair of members is compared in the methods that have both. The methods disagree on it if two put it in opposite orders, each by more than any stated margin, and it's otherwise too close to tell if one is within that margin. Signs are counted likewise. A percentage is null where the mean size is within the margin. Agreement between methods doesn't show that they're right.", "quantities": [{"quantity": "heaped less flat, for the whole cluster (positive if flat is lower), in eV", "methods_and_checks": ["Slab DFT in our DFT code, on the lowest flat and heaped clusters that a search with learned potentials and DFT found. Each semilocal method relaxed those, and any hybrid's or VASP's values are single points. A positive binding is a gain. One that breaks or much stretches a bond of the slab counts as reacted, and is used only where no other was found, or where most clusters react. A cluster is heaped if an atom sits on top of others, or stands over 1.2 Å above one and clearly further from the slab, so an upright one counts. Any other is called flat, and can be tilted, puckered or even three-dimensional. Either may be a saddle. This method missed our own marks against measurements. In r²SCAN+rVV10, dimers' binding on metals had a median error of 47% (0.09 eV; always guessing the measured median gives 34%), too strong in 6 of 14, with the right sign in 10 of 11 changes over 0.1 eV. Lone atoms' binding, nearly all on metals, had a median error of 26% (0.53 eV; always guessing the measured median gives 15%), too strong in 21 of 26, with the right sign in 48 of 62 changes over 0.1 eV. Whether the flat cluster of six is the lower gave the observed wetting in 50 of 59 pairs, and wrongly said 'wets' in 9 and 'does not wet' in 0, while guessing that metals alone are wetted gets 50. No nitride, silica or passivated face was among these. The search can miss a form's lowest cluster, and the slab, its mesh or a sheet's cell can be too small. A search of twice the effort from another seed, on 25 random pairs whose surface mostly stays intact, ended over 0.1 eV lower for 8 of 129 structures and as much higher for 1 (by at most 1.2 eV, or 11% of that one's binding against free atoms). It found 6 forms that the first hadn't, and missed 3. With a denser mesh (and a metal one layer thicker) or a wider sheet, the binding per atom of 12 clusters of four against free atoms moved by at most 0.09 eV (2%). Heaped less flat moved by at most 0.11 eV (10% of its mean size), but for one case whose new search missed the lowest heap, by 2.0 eV."], "members": [{"member": "Ag", "r²SCAN+rVV10": -0.11, "rev-vdW-DF2": -0.15, "HSE06+D3(BJ)": -0.07}, {"member": "Al", "r²SCAN+rVV10": -0.04, "PBEsol": -0.25, "rev-vdW-DF2": -0.01, "HSE06+D3(BJ)": -0.06}, {"member": "Au", "r²SCAN+rVV10": -0.6, "rev-vdW-DF2": -0.57, "HSE06+D3(BJ)": -0.48}, {"member": "Bi", "r²SCAN+rVV10": -1.51, "PBEsol": -1.87, "rev-vdW-DF2": -1.66, "HSE06+D3(BJ)": -1.57}, {"member": "Co", "note": "Its own record lists doubts.", "r²SCAN+rVV10": -0.61, "HSE06+D3(BJ)": -0.19}, {"member": "Fe", "note": "Its flat form's atoms differ in height by 0.9 Å, so that form isn't a level layer. In PBEsol its lone adatom is another, from a wider search. Its own record lists doubts.", "r²SCAN+rVV10": -0.65, "PBEsol": -0.02, "rev-vdW-DF2": -0.13, "HSE06+D3(BJ)": -0.62}, {"member": "In", "r²SCAN+rVV10": 0.48, "PBEsol": 0.41, "rev-vdW-DF2": 0.43, "HSE06+D3(BJ)": 0.51}, {"member": "Ir", "note": "Its flat form's atoms differ in height by 1.1 Å, so that form isn't a level layer. In rev-vdW-DF2 its lone adatom is another, from a wider search.", "r²SCAN+rVV10": -0.94, "PBEsol": -1.2, "rev-vdW-DF2": -1.09, "HSE06+D3(BJ)": -0.91}, {"member": "Mg", "note": "Its own record lists doubts.", "r²SCAN+rVV10": -0.64, "PBEsol": -0.67, "rev-vdW-DF2": -0.37, "HSE06+D3(BJ)": -0.29}, {"member": "Mn", "note": "Its own record lists doubts.", "r²SCAN+rVV10": -0.69, "PBEsol": 0.48, "rev-vdW-DF2": 0.03, "HSE06+D3(BJ)": -0.73}, {"member": "Mo", "note": "Its flat form's atoms differ in height by 1.1 Å, so that form isn't a level layer.", "r²SCAN+rVV10": -0.43, "PBEsol": -0.54, "rev-vdW-DF2": -0.46, "HSE06+D3(BJ)": -0.57}, {"member": "Nb", "note": "Its own record lists doubts.", "r²SCAN+rVV10": 0.42, "PBEsol": 0.44, "rev-vdW-DF2": 0.32, "HSE06+D3(BJ)": 0.49}, {"member": "Ni", "note": "Its own record lists doubts.", "r²SCAN+rVV10": -1.07, "PBEsol": -1.49, "rev-vdW-DF2": -1.38, "HSE06+D3(BJ)": -0.25}, {"member": "Pd", "note": "Its own record lists doubts.", "r²SCAN+rVV10": -1.46, "PBEsol": -1.49, "rev-vdW-DF2": -1.36, "HSE06+D3(BJ)": -1.36, "r²SCAN+rVV10 in VASP": -1.48}, {"member": "Re", "note": "Its flat form's atoms differ in height by 1.0 Å, so that form isn't a level layer. Its own record lists doubts.", "r²SCAN+rVV10": 0.19, "PBEsol": 0.01, "rev-vdW-DF2": 0.08, "HSE06+D3(BJ)": 0.28}, {"member": "Rh", "r²SCAN+rVV10": -0.79, "PBEsol": -1.38, "rev-vdW-DF2": -1.32, "HSE06+D3(BJ)": -0.46}, {"member": "Ru", "note": "Its own record lists doubts.", "r²SCAN+rVV10": -0.4, "PBEsol": -0.29, "rev-vdW-DF2": -0.14, "HSE06+D3(BJ)": -0.46}, {"member": "Sb", "r²SCAN+rVV10": -1.68, "PBEsol": -1.98, "rev-vdW-DF2": -1.75, "HSE06+D3(BJ)": -1.68}, {"member": "Sn", "note": "Its own record lists doubts.", "r²SCAN+rVV10": 0.39, "PBEsol": 0.19, "rev-vdW-DF2": 0.34, "HSE06+D3(BJ)": 0.5}, {"member": "Ta", "note": "In PBEsol its lone adatom is another, from a wider search. Its own record lists doubts.", "r²SCAN+rVV10": 0.05, "PBEsol": 0.13, "rev-vdW-DF2": -0.03, "HSE06+D3(BJ)": 0.09}, {"member": "Ti", "r²SCAN+rVV10": 0.23, "PBEsol": 0.29, "rev-vdW-DF2": 0.23, "HSE06+D3(BJ)": 0.29}, {"member": "W", "note": "Its flat form's atoms differ in height by 0.9 Å, so that form isn't a level layer.", "r²SCAN+rVV10": -0.03, "PBEsol": -0.09, "HSE06+D3(BJ)": 0.13, "r²SCAN+rVV10 in VASP": -0.05}, {"member": "Zn", "r²SCAN+rVV10": -0.55, "PBEsol": -0.66, "rev-vdW-DF2": -0.3, "HSE06+D3(BJ)": -0.32}], "agreement": {"margin": 0.05, "all methods": {"on_each_member's_sign": {"agree": 17, "disagree": 2, "too_close_to_tell": 4}, "on_each_pair's_order": {"agree": 183, "disagree": 43, "too_close_to_tell": 27}}, "HSE06+D3(BJ) against r²SCAN+rVV10": {"on_each_member's_sign": {"agree": 20, "disagree": 0, "too_close_to_tell": 3}, "on_each_pair's_order": {"agree": 210, "disagree": 19, "too_close_to_tell": 24}, "mean_difference": 0.118, "mean_absolute_difference_as_percent_of_the_mean_size": 24.0, "mean_absolute_difference_in_changes_between_members_as_percent_of_their_mean_size": 28.4}, "rev-vdW-DF2 against r²SCAN+rVV10": {"on_each_member's_sign": {"agree": 18, "disagree": 0, "too_close_to_tell": 3}, "on_each_pair's_order": {"agree": 181, "disagree": 11, "too_close_to_tell": 18}, "mean_difference": 0.0243, "mean_absolute_difference_as_percent_of_the_mean_size": 28.9, "mean_absolute_difference_in_changes_between_members_as_percent_of_their_mean_size": 38.4}, "PBEsol against r²SCAN+rVV10": {"on_each_member's_sign": {"agree": 14, "disagree": 1, "too_close_to_tell": 5}, "on_each_pair's_order": {"agree": 158, "disagree": 18, "too_close_to_tell": 14}, "mean_difference": -0.043, "mean_absolute_difference_as_percent_of_the_mean_size": 39.6, "mean_absolute_difference_in_changes_between_members_as_percent_of_their_mean_size": 48.3}, "r²SCAN+rVV10 in VASP against r²SCAN+rVV10": {"on_each_member's_sign": {"agree": 1, "disagree": 0, "too_close_to_tell": 1}, "on_each_pair's_order": {"agree": 1, "disagree": 0}, "mean_difference": -0.02, "mean_absolute_difference_as_percent_of_the_mean_size": 2.7, "mean_absolute_difference_in_changes_between_members_as_percent_of_their_mean_size": 0.0}}}, {"quantity": "binding per atom, against lone adatoms, in eV", "methods_and_checks": ["Slab DFT in our DFT code, on the lowest flat and heaped clusters that a search with learned potentials and DFT found. Each semilocal method relaxed those, and any hybrid's or VASP's values are single points. A positive binding is a gain. One that breaks or much stretches a bond of the slab counts as reacted, and is used only where no other was found, or where most clusters react. A cluster is heaped if an atom sits on top of others, or stands over 1.2 Å above one and clearly further from the slab, so an upright one counts. Any other is called flat, and can be tilted, puckered or even three-dimensional. Either may be a saddle. This method missed our own marks against measurements. In r²SCAN+rVV10, dimers' binding on metals had a median error of 47% (0.09 eV; always guessing the measured median gives 34%), too strong in 6 of 14, with the right sign in 10 of 11 changes over 0.1 eV. Lone atoms' binding, nearly all on metals, had a median error of 26% (0.53 eV; always guessing the measured median gives 15%), too strong in 21 of 26, with the right sign in 48 of 62 changes over 0.1 eV. Whether the flat cluster of six is the lower gave the observed wetting in 50 of 59 pairs, and wrongly said 'wets' in 9 and 'does not wet' in 0, while guessing that metals alone are wetted gets 50. No nitride, silica or passivated face was among these. The search can miss a form's lowest cluster, and the slab, its mesh or a sheet's cell can be too small. A search of twice the effort from another seed, on 25 random pairs whose surface mostly stays intact, ended over 0.1 eV lower for 8 of 129 structures and as much higher for 1 (by at most 1.2 eV, or 11% of that one's binding against free atoms). It found 6 forms that the first hadn't, and missed 3. With a denser mesh (and a metal one layer thicker) or a wider sheet, the binding per atom of 12 clusters of four against free atoms moved by at most 0.09 eV (2%). Heaped less flat moved by at most 0.11 eV (10% of its mean size), but for one case whose new search missed the lowest heap, by 2.0 eV."], "members": [{"member": "Ag", "r²SCAN+rVV10": 1.19, "PBEsol": 1.35, "rev-vdW-DF2": 1.16, "HSE06+D3(BJ)": 1.08}, {"member": "Al", "r²SCAN+rVV10": 1.46, "PBEsol": 1.48, "rev-vdW-DF2": 1.29, "HSE06+D3(BJ)": 1.29}, {"member": "Au", "r²SCAN+rVV10": 1.54, "PBEsol": 1.66, "rev-vdW-DF2": 1.5, "HSE06+D3(BJ)": 1.49}, {"member": "Bi", "r²SCAN+rVV10": 1.91, "PBEsol": 2.39, "rev-vdW-DF2": 2.18, "HSE06+D3(BJ)": 1.98}, {"member": "Co", "note": "Its own record lists doubts.", "r²SCAN+rVV10": 1.38, "HSE06+D3(BJ)": 1.14}, {"member": "Cu", "r²SCAN+rVV10": 1.44, "PBEsol": 1.57, "rev-vdW-DF2": 1.43, "HSE06+D3(BJ)": 1.37}, {"member": "Fe", "note": "Its flat form's atoms differ in height by 0.9 Å, so that form isn't a level layer. In PBEsol its lone adatom is another, from a wider search. Its own record lists doubts.", "r²SCAN+rVV10": 1.73, "PBEsol": 2.13, "HSE06+D3(BJ)": 1.2}, {"member": "In", "r²SCAN+rVV10": 1.14, "PBEsol": 1.23, "rev-vdW-DF2": 1.08, "HSE06+D3(BJ)": 1.06}, {"member": "Ir", "note": "Its flat form's atoms differ in height by 1.1 Å, so that form isn't a level layer. In rev-vdW-DF2 its lone adatom is another, from a wider search.", "r²SCAN+rVV10": 2.75, "PBEsol": 2.97, "rev-vdW-DF2": 2.83, "HSE06+D3(BJ)": 2.56}, {"member": "Mg", "note": "Its own record lists doubts.", "r²SCAN+rVV10": 0.4, "PBEsol": 0.43, "rev-vdW-DF2": 0.22, "HSE06+D3(BJ)": 0.24}, {"member": "Mn", "note": "Its own record lists doubts.", "r²SCAN+rVV10": 1.02, "PBEsol": 1.38, "rev-vdW-DF2": 0.95, "HSE06+D3(BJ)": 0.55}, {"member": "Mo", "note": "Its flat form's atoms differ in height by 1.1 Å, so that form isn't a level layer.", "r²SCAN+rVV10": 2.07, "PBEsol": 3.35, "rev-vdW-DF2": 3.01, "HSE06+D3(BJ)": 1.82}, {"member": "Nb", "note": "Its own record lists doubts.", "r²SCAN+rVV10": 2.65, "PBEsol": 3.47, "rev-vdW-DF2": 3.23, "HSE06+D3(BJ)": 2.6}, {"member": "Ni", "note": "Its own record lists doubts.", "r²SCAN+rVV10": 1.73, "PBEsol": 1.56, "rev-vdW-DF2": 1.5, "HSE06+D3(BJ)": 1.37}, {"member": "Pd", "note": "Its own record lists doubts.", "r²SCAN+rVV10": 1.05, "PBEsol": 1.01, "rev-vdW-DF2": 0.95, "HSE06+D3(BJ)": 0.77}, {"member": "Pt", "note": "Its own record lists doubts.", "r²SCAN+rVV10": 1.73, "PBEsol": 1.69, "rev-vdW-DF2": 1.61, "HSE06+D3(BJ)": 1.54}, {"member": "Re", "note": "Its flat form's atoms differ in height by 1.0 Å, so that form isn't a level layer. Its own record lists doubts.", "r²SCAN+rVV10": 3.15, "PBEsol": 4.08, "rev-vdW-DF2": 3.55, "HSE06+D3(BJ)": 2.47}, {"member": "Rh", "r²SCAN+rVV10": 1.8, "PBEsol": 1.96, "rev-vdW-DF2": 1.87, "HSE06+D3(BJ)": 1.41}, {"member": "Ru", "note": "Its own record lists doubts.", "r²SCAN+rVV10": 2.09, "PBEsol": 2.34, "rev-vdW-DF2": 2.32, "HSE06+D3(BJ)": 1.65}, {"member": "Sb", "r²SCAN+rVV10": 2.22, "PBEsol": 2.61, "rev-vdW-DF2": 2.36, "HSE06+D3(BJ)": 2.21}, {"member": "Sn", "note": "Its own record lists doubts.", "r²SCAN+rVV10": 1.91, "PBEsol": 2.09, "rev-vdW-DF2": 1.95}, {"member": "Ta", "note": "In PBEsol its lone adatom is another, from a wider search. Its own record lists doubts.", "r²SCAN+rVV10": 3.73, "PBEsol": 4.18, "rev-vdW-DF2": 4.04, "HSE06+D3(BJ)": 3.68}, {"member": "Ti", "r²SCAN+rVV10": 1.56, "PBEsol": 2.29, "rev-vdW-DF2": 2.11, "HSE06+D3(BJ)": 1.41}, {"member": "W", "note": "Its flat form's atoms differ in height by 0.9 Å, so that form isn't a level layer.", "r²SCAN+rVV10": 3.35, "PBEsol": 4.3, "rev-vdW-DF2": 4.06, "HSE06+D3(BJ)": 3.07}, {"member": "Zn", "r²SCAN+rVV10": 0.32, "PBEsol": 0.37, "rev-vdW-DF2": 0.14, "HSE06+D3(BJ)": 0.13}]}, {"quantity": "energy per atom over the bulk metal, in eV", "methods_and_checks": ["Slab DFT in our DFT code, on the lowest flat and heaped clusters that a search with learned potentials and DFT found. Each semilocal method relaxed those, and any hybrid's or VASP's values are single points. A positive binding is a gain. One that breaks or much stretches a bond of the slab counts as reacted, and is used only where no other was found, or where most clusters react. A cluster is heaped if an atom sits on top of others, or stands over 1.2 Å above one and clearly further from the slab, so an upright one counts. Any other is called flat, and can be tilted, puckered or even three-dimensional. Either may be a saddle. This method missed our own marks against measurements. In r²SCAN+rVV10, dimers' binding on metals had a median error of 47% (0.09 eV; always guessing the measured median gives 34%), too strong in 6 of 14, with the right sign in 10 of 11 changes over 0.1 eV. Lone atoms' binding, nearly all on metals, had a median error of 26% (0.53 eV; always guessing the measured median gives 15%), too strong in 21 of 26, with the right sign in 48 of 62 changes over 0.1 eV. Whether the flat cluster of six is the lower gave the observed wetting in 50 of 59 pairs, and wrongly said 'wets' in 9 and 'does not wet' in 0, while guessing that metals alone are wetted gets 50. No nitride, silica or passivated face was among these. The search can miss a form's lowest cluster, and the slab, its mesh or a sheet's cell can be too small. A search of twice the effort from another seed, on 25 random pairs whose surface mostly stays intact, ended over 0.1 eV lower for 8 of 129 structures and as much higher for 1 (by at most 1.2 eV, or 11% of that one's binding against free atoms). It found 6 forms that the first hadn't, and missed 3. With a denser mesh (and a metal one layer thicker) or a wider sheet, the binding per atom of 12 clusters of four against free atoms moved by at most 0.09 eV (2%). Heaped less flat moved by at most 0.11 eV (10% of its mean size), but for one case whose new search missed the lowest heap, by 2.0 eV."], "members": [{"member": "Ag", "r²SCAN+rVV10": 1.69, "PBEsol": 1.61, "rev-vdW-DF2": 1.42}, {"member": "Al", "r²SCAN+rVV10": 1.98, "PBEsol": 1.97, "rev-vdW-DF2": 1.73}, {"member": "Au", "r²SCAN+rVV10": 1.74, "PBEsol": 1.67, "rev-vdW-DF2": 1.49}, {"member": "Co", "note": "Its own record lists doubts.", "r²SCAN+rVV10": 2.77, "PBEsol": 2.82, "rev-vdW-DF2": 2.68}, {"member": "Cu", "r²SCAN+rVV10": 2.12, "PBEsol": 2.03, "rev-vdW-DF2": 1.81}, {"member": "Fe", "note": "Its flat form's atoms differ in height by 0.9 Å, so that form isn't a level layer. In PBEsol its lone adatom is another, from a wider search. Its own record lists doubts.", "r²SCAN+rVV10": 2.77, "PBEsol": 2.96, "rev-vdW-DF2": 2.75}, {"member": "Ir", "note": "Its flat form's atoms differ in height by 1.1 Å, so that form isn't a level layer. In rev-vdW-DF2 its lone adatom is another, from a wider search.", "r²SCAN+rVV10": 3.76, "PBEsol": 3.78, "rev-vdW-DF2": 3.56}, {"member": "Mg", "note": "Its own record lists doubts.", "r²SCAN+rVV10": 1.28, "PBEsol": 1.22, "rev-vdW-DF2": 1.01}, {"member": "Mo", "note": "Its flat form's atoms differ in height by 1.1 Å, so that form isn't a level layer.", "r²SCAN+rVV10": 3.67, "PBEsol": 3.62, "rev-vdW-DF2": 3.5}, {"member": "Nb", "note": "Its own record lists doubts.", "r²SCAN+rVV10": 3.18, "PBEsol": 3.12, "rev-vdW-DF2": 3.06}, {"member": "Ni", "note": "Its own record lists doubts.", "r²SCAN+rVV10": 2.46, "PBEsol": 2.37, "rev-vdW-DF2": 2.24}, {"member": "Pd", "note": "Its own record lists doubts.", "PBEsol": 2.08, "rev-vdW-DF2": 1.95}, {"member": "Pt", "note": "Its own record lists doubts.", "r²SCAN+rVV10": 2.67, "PBEsol": 2.62, "rev-vdW-DF2": 2.49}, {"member": "Re", "note": "Its flat form's atoms differ in height by 1.0 Å, so that form isn't a level layer. Its own record lists doubts.", "r²SCAN+rVV10": 4.59, "PBEsol": 4.61, "rev-vdW-DF2": 4.34}, {"member": "Rh", "r²SCAN+rVV10": 2.98, "PBEsol": 3.02, "rev-vdW-DF2": 2.89}, {"member": "Ru", "note": "Its own record lists doubts.", "r²SCAN+rVV10": 3.69, "PBEsol": 3.81, "rev-vdW-DF2": 3.65}, {"member": "Ta", "note": "In PBEsol its lone adatom is another, from a wider search. Its own record lists doubts.", "r²SCAN+rVV10": 3.78, "PBEsol": 3.63, "rev-vdW-DF2": 3.52}, {"member": "Ti", "r²SCAN+rVV10": 2.49, "PBEsol": 2.41, "rev-vdW-DF2": 2.35}, {"member": "W", "note": "Its flat form's atoms differ in height by 0.9 Å, so that form isn't a level layer.", "r²SCAN+rVV10": 4.66, "PBEsol": 4.52, "rev-vdW-DF2": 4.32}, {"member": "Zn", "r²SCAN+rVV10": 1.22, "PBEsol": 1.16, "rev-vdW-DF2": 0.84}]}]}